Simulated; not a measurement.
{"formula": "ZrCu4Ge2", "space_group": "P4_2/mnm", "property": "Bader charges", "method": {"name": "r²SCAN, with Bader's analysis of the density", "program": "our DFT code", "known_error": "In our tests on over 100 crystals, our DFT code's and VASP's mean charges of an element differed by 0.01 e in the median, and by about 0.3 e at most, in perchlorates, where our DFT code's match a calculation with all the electrons."}, "notes": ["A Bader charge is not an oxidation state: in a salt it's usually smaller, and in an alloy it also counts how the atoms share the space.", "Our own script averages the atoms' charges, and gives any maximum of the density on a bond between two like atoms of a non-metal or metalloid to those atoms.", "Electrons between the atoms, as in an electride, count as an atom's unless the density has a maximum there."], "structure": {"cell": {"a": 7.137, "c": 3.892}, "sites": [["Zr", "2a", 0, 0, 0], ["Cu", "8i", 0.1499, 0.5961, 0], ["Ge", "4f", 0.2882, 0.2882, 0]], "relaxed_in": "r²SCAN", "starting_structure": "a guess, made by putting other elements into another crystal's structure, and relaxing or resizing it with learned potentials"}, "values": {"mean_charges_e": {"Zr": 1.59, "Cu": -0.08, "Ge": -0.64}, "mean_basin_volumes_Å3": {"Zr": 14.9, "Cu": 12.4, "Ge": 17.4}}, "ground_state": {"method": "r²SCAN", "program": "our DFT code", "energy_above_hull_meV_per_atom": 10, "magnetic_order": "none"}, "run_times": {"this_property": ["Our DFT code, r²SCAN single point with Bader charges (14 atoms, 448 k-points): 70 s on 4 vCPUs (Intel Xeon)."]}}